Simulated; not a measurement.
{"series": "Thermal ALD from Mo(PhEt)2 and O2", "what_changes": "the film or its face", "about": "These values are gathered from the members' own records, and the series may have further members that aren't given here. A pair of members is compared in the methods that have both. The methods disagree on it if two put it in opposite orders, each by more than any stated margin, and it's otherwise too close to tell if one is within that margin. Signs are counted likewise. A percentage is null where the mean size is within the margin. Agreement between methods doesn't show that they're right.", "quantities": [{"quantity": "the lowest temperature at which the film grows, limited or not, in K", "methods_and_checks": ["Our own mean-field simulations of thermal ALD on one face of the film, every 25 °C from 50 to 650 °C, with rate constants from plane-wave DFT: rev-vdW-DF2's structures and vibrations, and each functional's single points. Doses are 10 Pa of the precursor for 2 s and 100 Pa of each co-reactant for 10 s. optB88-vdW is close kin to rev-vdW-DF2, and RPBE has no dispersion, which can give a molecule a false barrier to landing. The model has only the film's own surface and buries free carbon only where a quantity says so, so it can miss the decomposition that ends a real window. It assumes that by-products never return, so that an uphill cycle can run, that a dose of Si or B limits itself, and that just one layer of a compound film can react in a cycle, and mixes freely. It also assumes that H and a co-reactant's own species don't crowd the precursor's, though in DFT's layers they do. Many windows rest on that, so a note gives rev-vdW-DF2's value with shared crowding where it differs. Each cycle has its own list of steps, whose choice can change a carbon-bearing precursor's growth hundreds of times, and decide whether there is any. A full layer can jam, since a step's products need their whole size in it, which can give a false lack of growth. Growth can be very sensitive to those sizes: making one residue 7% smaller cut one cycle's a hundredfold, and giving fragments that differ only in H their own sizes, in place of one, moved some onsets by over 200 K, in several functionals alike. Growth counts as the film's where it's near its composition, the precursor doesn't go on depositing with its residues, and no one foreign solid stays favoured, with over one atom a nm² of its foreign elements on the face, through all the doses (in unlimited growth, the precursor's) of the last cycle, or of most of the last ones where they swing. One usually is after some dose, so a real film may be impure. Growth doesn't count as self-limited where a longer dose of the precursor, or of a co-reactant with Al or Zn, was found to raise the deposit steeply, to several layers. All four functionals put every checked deposition from a halide, a carbonyl or RuO4 too far uphill, by about half of its enthalpy's mean size, so a lack of growth, or etching, may be false even where they agree. This model missed our pass mark against published processes (70% of each outcome right, and temperatures within 50 K, better than guessing their median and 75% in order). So did an earlier version, whose cases guided its changes. It ran at its own doses, on flat faces, and is fitted to no case, but wasn't built blind to any. Growth counted, self-limited or not, at any temperature that the paper tried, unless one foreign solid stayed favoured. The figures are rev-vdW-DF2's. Its new cases are too few for a pass. Of 6 processes that grew the metal, it grew it in 3, but all of those are just old cases with one more dose. In 6 that grew an oxide or a nitride, it grew no metal, but nothing else either. For 7 precursors, its temperatures of decomposition were a mean 219 K from the published ones (42% of the absolute temperature; +162 K with its sign), or 120 K (23%; +40 K) if their carbon can become graphite, against 85 K for guessing their median. Many of the published ones are only upper bounds, and one is disputed. On the old cases, which are no test of the changes, it grew the metal in 19 of the 24 that did (RPBE in 4, and rev-vdW-DF2 in 2 if every adsorbate crowds every other), and wrongly in 3 of the 11 that didn't. It was off by 78 K (16%; +58 K) in 18 lowest reported temperatures of growth, against 47 K for guessing, and by 267 K (50%; +255 K) in 8 of decomposition, or 126 K (24%; +37 K) with graphite, against 86 K. Temperatures outside 50 to 650 °C count as those ends, and without graphite 9 of the 15 precursors didn't decompose below 650 °C. Most of the processes that grew the metal burn the ligands of Ru, Rh or Ir, and none confirms the model's growth from a chloride, or of a silicide or an aluminide. The model also missed our pass mark on published processes for Co, Cu, Ni, Pt, W and four nitrides, with no silicide or aluminide among them. They were listed beforehand, but the model was then changed after runs on closely related cycles, and a few weren't calculated. In rev-vdW-DF2 it grew the metal in 13 of 15 that did (7 if every adsorbate crowds every other, and 4 in RPBE), though two of those were only a Cu precursor's own decomposition. The count stayed at 13 until more of nitrogen's steps were added, which made it 14, but that came after these results had been seen, so the gain is no test. It grew the metal in just 2 of 12 more that had been set aside as poorer tests. It grew a conducting nitride in 2 of 10 that did, and only from 450 °C. Of 28 that gave an oxide, another nitride or nothing, it wrongly grew the conductor in 11 (4 with that crowding), and nothing in 14. With O₂ or O₃ as the only co-reactant, all 12 processes of Co, Cu, Ni and W really gave oxides, but it gave the metal in 7. It was off by a mean 122 K (23% of the absolute temperature; +89 K with its sign) in 11 lowest reported temperatures of growth, most of all on the nitrides, against 79 K for guessing their median. In 11 temperatures of decomposition, many only bounds and none on Cu or Ni, it was off by 264 K (51%; +264 K), or 135 K (26%; +84 K) with graphite, against 66 K. Those figures count as 650 °C the 2 that didn't grow below that, and the 7 that didn't decompose (1 with graphite)."], "members": [{"member": "Mo(110)", "note": "None up to 923 K in RPBE. With shared crowding, none. How much of it would form wasn't calculated. At 400 °C rev-vdW-DF2 favours solid MoC after Mo(PhEt)2, by 0.37 eV an atom; and MoO2 after O2, by 1.51 eV an atom. The model keeps such atoms on top, for another dose to remove, so a real film may be less pure, or that solid. With O2 or O3 alone, all 12 checked published processes of Co, Cu, Ni and W gave oxides, which can't grow in these cycles, so the growth of metallic Mo is probably false. The precursor's carbon has no sink in the model's main runs, so any that stays shuts the face, and limits the growth by assumption. A lack of deposition by the precursor alone, or a window's upper end, is therefore no sign that it's stable. In the other limit, if its carbon can also become graphite with no barrier, which may be too easy, the precursor alone first goes on depositing at 200 °C in rev-vdW-DF2. Only bare C atoms and chains become graphite, so any other fragments can jam the face, and delay that by over 100 K. Near or below the simulated amounts of O*, DFT's layers rebuild the face or react, so their saturation is unsure, and a real face may go on reacting.", "optB88-vdW": 673.0}, {"member": "Mo(111)", "note": "None up to 923 K in RPBE. With shared crowding, none. The cycles already deposit from 548 K in rev-vdW-DF2 (solid MoO2), 573 K in r²SCAN+rVV10 (solid MoO2) and 548 K in optB88-vdW (solid MoO2), and only the favouring of that solid keeps this from counting. How much of it would form wasn't calculated. At 375 °C rev-vdW-DF2 favours solid MoC after Mo(PhEt)2, by 0.31 eV an atom; and MoO2 after O2, by 1.53 eV an atom. The model keeps such atoms on top, for another dose to remove, so a real film may be less pure, or that solid. With O2 or O3 alone, all 12 checked published processes of Co, Cu, Ni and W gave oxides, which can't grow in these cycles, so the growth of metallic Mo is probably false. At 275 °C in rev-vdW-DF2; 275 °C in optB88-vdW the deposit rises in step with the precursor's dose, though the precursor alone deposits almost nothing. That run has only the shared steps, and may crowd the precursor's own O, N or Si differently, so either result may be false. As the precursor lands, a ligand already lets go of much of its hold on the metal, so its binding includes that, and its first barriers aren't those of the whole molecule. Whether a search finds such a form is partly chance, and can make similar precursors' binding differ by over 2 eV. The precursor's carbon has no sink in the model's main runs, so any that stays shuts the face, and limits the growth by assumption. A lack of deposition by the precursor alone, or a window's upper end, is therefore no sign that it's stable. In the other limit, if its carbon can also become graphite with no barrier, which may be too easy, the precursor alone first goes on depositing at 50 °C in rev-vdW-DF2. Only bare C atoms and chains become graphite, so any other fragments can jam the face, and delay that by over 100 K. MoO3 leaves as fast as its vapour pressure in the model allows at 625 to 650 °C in rev-vdW-DF2; 350 °C in RPBE. That rate is an upper bound, and the pressure can be several powers of ten off, so any etching, onset or end of growth there is unsure. Growth counts as self-limited at 375 to 525 °C in rev-vdW-DF2; 375 to 575 °C in r²SCAN+rVV10; 400 to 525 °C in optB88-vdW, though it's unlimited at a lower temperature. Only thresholds tell the two apart, so it may still rise in step with the dose. Up to 400 °C the film is etched as MoO3 in only some functionals (350 °C in RPBE), so that may be their error. At 350 °C that gas's vapour pressure is about 1e-16 Pa in rev-vdW-DF2, 1e-20 Pa in r²SCAN+rVV10, 1e-17 Pa in optB88-vdW and 1e-5 Pa in RPBE. Near or below the simulated amounts of O*, DFT's layers rebuild the face or react, so their saturation is unsure, and a real face may go on reacting.", "optB88-vdW": 673.0}, {"member": "Mo(321)", "note": "None up to 923 K in optB88-vdW and RPBE. With shared crowding, none. The cycles already deposit from 673 K in r²SCAN+rVV10 (solid MoO2), 598 K in optB88-vdW (solid MoO2) and 523 K in RPBE (solid Mo2C), and only the favouring of that solid keeps this from counting. How much of it would form wasn't calculated. At 375 °C rev-vdW-DF2 favours solid MoC after Mo(PhEt)2, by 0.30 eV an atom; and MoO2 after O2, by 1.53 eV an atom. The model keeps such atoms on top, for another dose to remove, so a real film may be less pure, or that solid. With O2 or O3 alone, all 12 checked published processes of Co, Cu, Ni and W gave oxides, which can't grow in these cycles, so the growth of metallic Mo is probably false. In the model all sites are alike, and each fragment and top has the best place that was found, so on this face every site can act as the step's edge, and the terraces have no paths of their own. As the precursor lands, a ligand already lets go of much of its hold on the metal, so its binding includes that, and its first barriers aren't those of the whole molecule. Whether a search finds such a form is partly chance, and can make similar precursors' binding differ by over 2 eV. The precursor's carbon has no sink in the model's main runs, so any that stays shuts the face, and limits the growth by assumption. A lack of deposition by the precursor alone, or a window's upper end, is therefore no sign that it's stable. Only bare C atoms and chains become graphite, so any other fragments can jam the face, and delay that by over 100 K. MoO3 leaves as fast as its vapour pressure in the model allows at 300 to 375 °C in RPBE. That rate is an upper bound, and the pressure can be several powers of ten off, so any etching, onset or end of growth there is unsure. Growth counts as self-limited at 500 to 525 °C in RPBE, though it's unlimited at a lower temperature. Only thresholds tell the two apart, so it may still rise in step with the dose. Up to 400 °C the film is etched as MoO3 in only some functionals (375 °C in RPBE), so that may be their error. At 375 °C that gas's vapour pressure is about 1e-15 Pa in rev-vdW-DF2, 1e-18 Pa in r²SCAN+rVV10, 1e-16 Pa in optB88-vdW and 1e-4 Pa in RPBE. Near or below the simulated amounts of C* and O*, DFT's layers rebuild the face or react, so their saturation is unsure, and a real face may go on reacting."}]}, {"quantity": "the lowest temperature at which the precursor by itself goes on depositing its metal, or a carbide, nitride, oxide or phosphide of it, in K", "methods_and_checks": ["Our own mean-field simulations of thermal ALD on one face of the film, every 25 °C from 50 to 650 °C, with rate constants from plane-wave DFT: rev-vdW-DF2's structures and vibrations, and each functional's single points. Doses are 10 Pa of the precursor for 2 s and 100 Pa of each co-reactant for 10 s. optB88-vdW is close kin to rev-vdW-DF2, and RPBE has no dispersion, which can give a molecule a false barrier to landing. The model has only the film's own surface and buries free carbon only where a quantity says so, so it can miss the decomposition that ends a real window. It assumes that by-products never return, so that an uphill cycle can run, that a dose of Si or B limits itself, and that just one layer of a compound film can react in a cycle, and mixes freely. It also assumes that H and a co-reactant's own species don't crowd the precursor's, though in DFT's layers they do. Many windows rest on that, so a note gives rev-vdW-DF2's value with shared crowding where it differs. Each cycle has its own list of steps, whose choice can change a carbon-bearing precursor's growth hundreds of times, and decide whether there is any. A full layer can jam, since a step's products need their whole size in it, which can give a false lack of growth. Growth can be very sensitive to those sizes: making one residue 7% smaller cut one cycle's a hundredfold, and giving fragments that differ only in H their own sizes, in place of one, moved some onsets by over 200 K, in several functionals alike. Growth counts as the film's where it's near its composition, the precursor doesn't go on depositing with its residues, and no one foreign solid stays favoured, with over one atom a nm² of its foreign elements on the face, through all the doses (in unlimited growth, the precursor's) of the last cycle, or of most of the last ones where they swing. One usually is after some dose, so a real film may be impure. Growth doesn't count as self-limited where a longer dose of the precursor, or of a co-reactant with Al or Zn, was found to raise the deposit steeply, to several layers. All four functionals put every checked deposition from a halide, a carbonyl or RuO4 too far uphill, by about half of its enthalpy's mean size, so a lack of growth, or etching, may be false even where they agree. This model missed our pass mark against published processes (70% of each outcome right, and temperatures within 50 K, better than guessing their median and 75% in order). So did an earlier version, whose cases guided its changes. It ran at its own doses, on flat faces, and is fitted to no case, but wasn't built blind to any. Growth counted, self-limited or not, at any temperature that the paper tried, unless one foreign solid stayed favoured. The figures are rev-vdW-DF2's. Its new cases are too few for a pass. Of 6 processes that grew the metal, it grew it in 3, but all of those are just old cases with one more dose. In 6 that grew an oxide or a nitride, it grew no metal, but nothing else either. For 7 precursors, its temperatures of decomposition were a mean 219 K from the published ones (42% of the absolute temperature; +162 K with its sign), or 120 K (23%; +40 K) if their carbon can become graphite, against 85 K for guessing their median. Many of the published ones are only upper bounds, and one is disputed. On the old cases, which are no test of the changes, it grew the metal in 19 of the 24 that did (RPBE in 4, and rev-vdW-DF2 in 2 if every adsorbate crowds every other), and wrongly in 3 of the 11 that didn't. It was off by 78 K (16%; +58 K) in 18 lowest reported temperatures of growth, against 47 K for guessing, and by 267 K (50%; +255 K) in 8 of decomposition, or 126 K (24%; +37 K) with graphite, against 86 K. Temperatures outside 50 to 650 °C count as those ends, and without graphite 9 of the 15 precursors didn't decompose below 650 °C. Most of the processes that grew the metal burn the ligands of Ru, Rh or Ir, and none confirms the model's growth from a chloride, or of a silicide or an aluminide. The model also missed our pass mark on published processes for Co, Cu, Ni, Pt, W and four nitrides, with no silicide or aluminide among them. They were listed beforehand, but the model was then changed after runs on closely related cycles, and a few weren't calculated. In rev-vdW-DF2 it grew the metal in 13 of 15 that did (7 if every adsorbate crowds every other, and 4 in RPBE), though two of those were only a Cu precursor's own decomposition. The count stayed at 13 until more of nitrogen's steps were added, which made it 14, but that came after these results had been seen, so the gain is no test. It grew the metal in just 2 of 12 more that had been set aside as poorer tests. It grew a conducting nitride in 2 of 10 that did, and only from 450 °C. Of 28 that gave an oxide, another nitride or nothing, it wrongly grew the conductor in 11 (4 with that crowding), and nothing in 14. With O₂ or O₃ as the only co-reactant, all 12 processes of Co, Cu, Ni and W really gave oxides, but it gave the metal in 7. It was off by a mean 122 K (23% of the absolute temperature; +89 K with its sign) in 11 lowest reported temperatures of growth, most of all on the nitrides, against 79 K for guessing their median. In 11 temperatures of decomposition, many only bounds and none on Cu or Ni, it was off by 264 K (51%; +264 K), or 135 K (26%; +84 K) with graphite, against 66 K. Those figures count as 650 °C the 2 that didn't grow below that, and the 7 that didn't decompose (1 with graphite)."], "members": [{"member": "Mo(110)", "note": "No temperature can be given in r²SCAN+rVV10 and RPBE. With shared crowding, 873 K. The precursor's carbon has no sink in the model's main runs, so any that stays shuts the face, and limits the growth by assumption. A lack of deposition by the precursor alone, or a window's upper end, is therefore no sign that it's stable. In the other limit, if its carbon can also become graphite with no barrier, which may be too easy, the precursor alone first goes on depositing at 200 °C in rev-vdW-DF2. Only bare C atoms and chains become graphite, so any other fragments can jam the face, and delay that by over 100 K.", "rev-vdW-DF2": 923.0, "optB88-vdW": 898.0}, {"member": "Mo(111)", "note": "No temperature can be given in RPBE. Perhaps lower in rev-vdW-DF2 and r²SCAN+rVV10. At 275 °C in rev-vdW-DF2; 275 °C in optB88-vdW the deposit rises in step with the precursor's dose, though the precursor alone deposits almost nothing. That run has only the shared steps, and may crowd the precursor's own O, N or Si differently, so either result may be false. As the precursor lands, a ligand already lets go of much of its hold on the metal, so its binding includes that, and its first barriers aren't those of the whole molecule. Whether a search finds such a form is partly chance, and can make similar precursors' binding differ by over 2 eV. The precursor's carbon has no sink in the model's main runs, so any that stays shuts the face, and limits the growth by assumption. A lack of deposition by the precursor alone, or a window's upper end, is therefore no sign that it's stable. In the other limit, if its carbon can also become graphite with no barrier, which may be too easy, the precursor alone first goes on depositing at 50 °C in rev-vdW-DF2. Only bare C atoms and chains become graphite, so any other fragments can jam the face, and delay that by over 100 K."}, {"member": "Mo(321)", "note": "No temperature can be given in rev-vdW-DF2 and r²SCAN+rVV10. Perhaps lower in RPBE. In the model all sites are alike, and each fragment and top has the best place that was found, so on this face every site can act as the step's edge, and the terraces have no paths of their own. As the precursor lands, a ligand already lets go of much of its hold on the metal, so its binding includes that, and its first barriers aren't those of the whole molecule. Whether a search finds such a form is partly chance, and can make similar precursors' binding differ by over 2 eV. The precursor's carbon has no sink in the model's main runs, so any that stays shuts the face, and limits the growth by assumption. A lack of deposition by the precursor alone, or a window's upper end, is therefore no sign that it's stable. Only bare C atoms and chains become graphite, so any other fragments can jam the face, and delay that by over 100 K. Near or below the simulated amounts of C*, DFT's layers rebuild the face or react, so their saturation is unsure, and a real face may go on reacting."}]}, {"quantity": "the lowest temperature at which one dose of the precursor by itself leaves a C atom a nm² in broken ligands, in K", "methods_and_checks": ["Our own mean-field simulations of thermal ALD on one face of the film, every 25 °C from 50 to 650 °C, with rate constants from plane-wave DFT: rev-vdW-DF2's structures and vibrations, and each functional's single points. Doses are 10 Pa of the precursor for 2 s and 100 Pa of each co-reactant for 10 s. optB88-vdW is close kin to rev-vdW-DF2, and RPBE has no dispersion, which can give a molecule a false barrier to landing. The model has only the film's own surface and buries free carbon only where a quantity says so, so it can miss the decomposition that ends a real window. It assumes that by-products never return, so that an uphill cycle can run, that a dose of Si or B limits itself, and that just one layer of a compound film can react in a cycle, and mixes freely. It also assumes that H and a co-reactant's own species don't crowd the precursor's, though in DFT's layers they do. Many windows rest on that, so a note gives rev-vdW-DF2's value with shared crowding where it differs. Each cycle has its own list of steps, whose choice can change a carbon-bearing precursor's growth hundreds of times, and decide whether there is any. A full layer can jam, since a step's products need their whole size in it, which can give a false lack of growth. Growth can be very sensitive to those sizes: making one residue 7% smaller cut one cycle's a hundredfold, and giving fragments that differ only in H their own sizes, in place of one, moved some onsets by over 200 K, in several functionals alike. Growth counts as the film's where it's near its composition, the precursor doesn't go on depositing with its residues, and no one foreign solid stays favoured, with over one atom a nm² of its foreign elements on the face, through all the doses (in unlimited growth, the precursor's) of the last cycle, or of most of the last ones where they swing. One usually is after some dose, so a real film may be impure. Growth doesn't count as self-limited where a longer dose of the precursor, or of a co-reactant with Al or Zn, was found to raise the deposit steeply, to several layers. All four functionals put every checked deposition from a halide, a carbonyl or RuO4 too far uphill, by about half of its enthalpy's mean size, so a lack of growth, or etching, may be false even where they agree. This model missed our pass mark against published processes (70% of each outcome right, and temperatures within 50 K, better than guessing their median and 75% in order). So did an earlier version, whose cases guided its changes. It ran at its own doses, on flat faces, and is fitted to no case, but wasn't built blind to any. Growth counted, self-limited or not, at any temperature that the paper tried, unless one foreign solid stayed favoured. The figures are rev-vdW-DF2's. Its new cases are too few for a pass. Of 6 processes that grew the metal, it grew it in 3, but all of those are just old cases with one more dose. In 6 that grew an oxide or a nitride, it grew no metal, but nothing else either. For 7 precursors, its temperatures of decomposition were a mean 219 K from the published ones (42% of the absolute temperature; +162 K with its sign), or 120 K (23%; +40 K) if their carbon can become graphite, against 85 K for guessing their median. Many of the published ones are only upper bounds, and one is disputed. On the old cases, which are no test of the changes, it grew the metal in 19 of the 24 that did (RPBE in 4, and rev-vdW-DF2 in 2 if every adsorbate crowds every other), and wrongly in 3 of the 11 that didn't. It was off by 78 K (16%; +58 K) in 18 lowest reported temperatures of growth, against 47 K for guessing, and by 267 K (50%; +255 K) in 8 of decomposition, or 126 K (24%; +37 K) with graphite, against 86 K. Temperatures outside 50 to 650 °C count as those ends, and without graphite 9 of the 15 precursors didn't decompose below 650 °C. Most of the processes that grew the metal burn the ligands of Ru, Rh or Ir, and none confirms the model's growth from a chloride, or of a silicide or an aluminide. The model also missed our pass mark on published processes for Co, Cu, Ni, Pt, W and four nitrides, with no silicide or aluminide among them. They were listed beforehand, but the model was then changed after runs on closely related cycles, and a few weren't calculated. In rev-vdW-DF2 it grew the metal in 13 of 15 that did (7 if every adsorbate crowds every other, and 4 in RPBE), though two of those were only a Cu precursor's own decomposition. The count stayed at 13 until more of nitrogen's steps were added, which made it 14, but that came after these results had been seen, so the gain is no test. It grew the metal in just 2 of 12 more that had been set aside as poorer tests. It grew a conducting nitride in 2 of 10 that did, and only from 450 °C. Of 28 that gave an oxide, another nitride or nothing, it wrongly grew the conductor in 11 (4 with that crowding), and nothing in 14. With O₂ or O₃ as the only co-reactant, all 12 processes of Co, Cu, Ni and W really gave oxides, but it gave the metal in 7. It was off by a mean 122 K (23% of the absolute temperature; +89 K with its sign) in 11 lowest reported temperatures of growth, most of all on the nitrides, against 79 K for guessing their median. In 11 temperatures of decomposition, many only bounds and none on Cu or Ni, it was off by 264 K (51%; +264 K), or 135 K (26%; +84 K) with graphite, against 66 K. Those figures count as 650 °C the 2 that didn't grow below that, and the 7 that didn't decompose (1 with graphite)."], "members": [{"member": "Mo(110)", "note": "None up to 923 K in RPBE. Perhaps lower in rev-vdW-DF2, r²SCAN+rVV10 and optB88-vdW. The precursor's carbon has no sink in the model's main runs, so any that stays shuts the face, and limits the growth by assumption. A lack of deposition by the precursor alone, or a window's upper end, is therefore no sign that it's stable. In the other limit, if its carbon can also become graphite with no barrier, which may be too easy, the precursor alone first goes on depositing at 200 °C in rev-vdW-DF2. Only bare C atoms and chains become graphite, so any other fragments can jam the face, and delay that by over 100 K."}, {"member": "Mo(111)", "note": "None up to 923 K in RPBE. Perhaps lower in rev-vdW-DF2, r²SCAN+rVV10 and optB88-vdW. At 275 °C in rev-vdW-DF2; 275 °C in optB88-vdW the deposit rises in step with the precursor's dose, though the precursor alone deposits almost nothing. That run has only the shared steps, and may crowd the precursor's own O, N or Si differently, so either result may be false. As the precursor lands, a ligand already lets go of much of its hold on the metal, so its binding includes that, and its first barriers aren't those of the whole molecule. Whether a search finds such a form is partly chance, and can make similar precursors' binding differ by over 2 eV. The precursor's carbon has no sink in the model's main runs, so any that stays shuts the face, and limits the growth by assumption. A lack of deposition by the precursor alone, or a window's upper end, is therefore no sign that it's stable. In the other limit, if its carbon can also become graphite with no barrier, which may be too easy, the precursor alone first goes on depositing at 50 °C in rev-vdW-DF2. Only bare C atoms and chains become graphite, so any other fragments can jam the face, and delay that by over 100 K."}, {"member": "Mo(321)", "note": "Perhaps lower in RPBE. In the model all sites are alike, and each fragment and top has the best place that was found, so on this face every site can act as the step's edge, and the terraces have no paths of their own. As the precursor lands, a ligand already lets go of much of its hold on the metal, so its binding includes that, and its first barriers aren't those of the whole molecule. Whether a search finds such a form is partly chance, and can make similar precursors' binding differ by over 2 eV. The precursor's carbon has no sink in the model's main runs, so any that stays shuts the face, and limits the growth by assumption. A lack of deposition by the precursor alone, or a window's upper end, is therefore no sign that it's stable. Only bare C atoms and chains become graphite, so any other fragments can jam the face, and delay that by over 100 K. Near or below the simulated amounts of C*, DFT's layers rebuild the face or react, so their saturation is unsure, and a real face may go on reacting."}]}, {"quantity": "the lowest temperature at which the precursor by itself goes on depositing if its carbon can also become graphite with no barrier, in K", "methods_and_checks": ["Our own mean-field simulations of thermal ALD on one face of the film, every 25 °C from 50 to 650 °C, with rate constants from plane-wave DFT: rev-vdW-DF2's structures and vibrations, and each functional's single points. Doses are 10 Pa of the precursor for 2 s and 100 Pa of each co-reactant for 10 s. optB88-vdW is close kin to rev-vdW-DF2, and RPBE has no dispersion, which can give a molecule a false barrier to landing. The model has only the film's own surface and buries free carbon only where a quantity says so, so it can miss the decomposition that ends a real window. It assumes that by-products never return, so that an uphill cycle can run, that a dose of Si or B limits itself, and that just one layer of a compound film can react in a cycle, and mixes freely. It also assumes that H and a co-reactant's own species don't crowd the precursor's, though in DFT's layers they do. Many windows rest on that, so a note gives rev-vdW-DF2's value with shared crowding where it differs. Each cycle has its own list of steps, whose choice can change a carbon-bearing precursor's growth hundreds of times, and decide whether there is any. A full layer can jam, since a step's products need their whole size in it, which can give a false lack of growth. Growth can be very sensitive to those sizes: making one residue 7% smaller cut one cycle's a hundredfold, and giving fragments that differ only in H their own sizes, in place of one, moved some onsets by over 200 K, in several functionals alike. Growth counts as the film's where it's near its composition, the precursor doesn't go on depositing with its residues, and no one foreign solid stays favoured, with over one atom a nm² of its foreign elements on the face, through all the doses (in unlimited growth, the precursor's) of the last cycle, or of most of the last ones where they swing. One usually is after some dose, so a real film may be impure. Growth doesn't count as self-limited where a longer dose of the precursor, or of a co-reactant with Al or Zn, was found to raise the deposit steeply, to several layers. All four functionals put every checked deposition from a halide, a carbonyl or RuO4 too far uphill, by about half of its enthalpy's mean size, so a lack of growth, or etching, may be false even where they agree. This model missed our pass mark against published processes (70% of each outcome right, and temperatures within 50 K, better than guessing their median and 75% in order). So did an earlier version, whose cases guided its changes. It ran at its own doses, on flat faces, and is fitted to no case, but wasn't built blind to any. Growth counted, self-limited or not, at any temperature that the paper tried, unless one foreign solid stayed favoured. The figures are rev-vdW-DF2's. Its new cases are too few for a pass. Of 6 processes that grew the metal, it grew it in 3, but all of those are just old cases with one more dose. In 6 that grew an oxide or a nitride, it grew no metal, but nothing else either. For 7 precursors, its temperatures of decomposition were a mean 219 K from the published ones (42% of the absolute temperature; +162 K with its sign), or 120 K (23%; +40 K) if their carbon can become graphite, against 85 K for guessing their median. Many of the published ones are only upper bounds, and one is disputed. On the old cases, which are no test of the changes, it grew the metal in 19 of the 24 that did (RPBE in 4, and rev-vdW-DF2 in 2 if every adsorbate crowds every other), and wrongly in 3 of the 11 that didn't. It was off by 78 K (16%; +58 K) in 18 lowest reported temperatures of growth, against 47 K for guessing, and by 267 K (50%; +255 K) in 8 of decomposition, or 126 K (24%; +37 K) with graphite, against 86 K. Temperatures outside 50 to 650 °C count as those ends, and without graphite 9 of the 15 precursors didn't decompose below 650 °C. Most of the processes that grew the metal burn the ligands of Ru, Rh or Ir, and none confirms the model's growth from a chloride, or of a silicide or an aluminide. The model also missed our pass mark on published processes for Co, Cu, Ni, Pt, W and four nitrides, with no silicide or aluminide among them. They were listed beforehand, but the model was then changed after runs on closely related cycles, and a few weren't calculated. In rev-vdW-DF2 it grew the metal in 13 of 15 that did (7 if every adsorbate crowds every other, and 4 in RPBE), though two of those were only a Cu precursor's own decomposition. The count stayed at 13 until more of nitrogen's steps were added, which made it 14, but that came after these results had been seen, so the gain is no test. It grew the metal in just 2 of 12 more that had been set aside as poorer tests. It grew a conducting nitride in 2 of 10 that did, and only from 450 °C. Of 28 that gave an oxide, another nitride or nothing, it wrongly grew the conductor in 11 (4 with that crowding), and nothing in 14. With O₂ or O₃ as the only co-reactant, all 12 processes of Co, Cu, Ni and W really gave oxides, but it gave the metal in 7. It was off by a mean 122 K (23% of the absolute temperature; +89 K with its sign) in 11 lowest reported temperatures of growth, most of all on the nitrides, against 79 K for guessing their median. In 11 temperatures of decomposition, many only bounds and none on Cu or Ni, it was off by 264 K (51%; +264 K), or 135 K (26%; +84 K) with graphite, against 66 K. Those figures count as 650 °C the 2 that didn't grow below that, and the 7 that didn't decompose (1 with graphite)."], "members": [{"member": "Mo(110)", "note": "No temperature can be given in RPBE. The precursor's carbon has no sink in the model's main runs, so any that stays shuts the face, and limits the growth by assumption. A lack of deposition by the precursor alone, or a window's upper end, is therefore no sign that it's stable. In the other limit, if its carbon can also become graphite with no barrier, which may be too easy, the precursor alone first goes on depositing at 200 °C in rev-vdW-DF2. Only bare C atoms and chains become graphite, so any other fragments can jam the face, and delay that by over 100 K.", "r²SCAN+rVV10": 523.0}, {"member": "Mo(111)", "note": "No temperature can be given in RPBE. Perhaps lower in rev-vdW-DF2 and r²SCAN+rVV10. At 275 °C in rev-vdW-DF2; 275 °C in optB88-vdW the deposit rises in step with the precursor's dose, though the precursor alone deposits almost nothing. That run has only the shared steps, and may crowd the precursor's own O, N or Si differently, so either result may be false. As the precursor lands, a ligand already lets go of much of its hold on the metal, so its binding includes that, and its first barriers aren't those of the whole molecule. Whether a search finds such a form is partly chance, and can make similar precursors' binding differ by over 2 eV. The precursor's carbon has no sink in the model's main runs, so any that stays shuts the face, and limits the growth by assumption. A lack of deposition by the precursor alone, or a window's upper end, is therefore no sign that it's stable. In the other limit, if its carbon can also become graphite with no barrier, which may be too easy, the precursor alone first goes on depositing at 50 °C in rev-vdW-DF2. Only bare C atoms and chains become graphite, so any other fragments can jam the face, and delay that by over 100 K."}, {"member": "Mo(321)", "note": "Perhaps lower in RPBE. In the model all sites are alike, and each fragment and top has the best place that was found, so on this face every site can act as the step's edge, and the terraces have no paths of their own. As the precursor lands, a ligand already lets go of much of its hold on the metal, so its binding includes that, and its first barriers aren't those of the whole molecule. Whether a search finds such a form is partly chance, and can make similar precursors' binding differ by over 2 eV. The precursor's carbon has no sink in the model's main runs, so any that stays shuts the face, and limits the growth by assumption. A lack of deposition by the precursor alone, or a window's upper end, is therefore no sign that it's stable. Only bare C atoms and chains become graphite, so any other fragments can jam the face, and delay that by over 100 K. Near or below the simulated amounts of C*, DFT's layers rebuild the face or react, so their saturation is unsure, and a real face may go on reacting."}]}, {"quantity": "the width of the film's window of self-limited growth up to 400 °C, in K (25 for each temperature in it)", "methods_and_checks": ["Our own mean-field simulations of thermal ALD on one face of the film, every 25 °C from 50 to 650 °C, with rate constants from plane-wave DFT: rev-vdW-DF2's structures and vibrations, and each functional's single points. Doses are 10 Pa of the precursor for 2 s and 100 Pa of each co-reactant for 10 s. optB88-vdW is close kin to rev-vdW-DF2, and RPBE has no dispersion, which can give a molecule a false barrier to landing. The model has only the film's own surface and buries free carbon only where a quantity says so, so it can miss the decomposition that ends a real window. It assumes that by-products never return, so that an uphill cycle can run, that a dose of Si or B limits itself, and that just one layer of a compound film can react in a cycle, and mixes freely. It also assumes that H and a co-reactant's own species don't crowd the precursor's, though in DFT's layers they do. Many windows rest on that, so a note gives rev-vdW-DF2's value with shared crowding where it differs. Each cycle has its own list of steps, whose choice can change a carbon-bearing precursor's growth hundreds of times, and decide whether there is any. A full layer can jam, since a step's products need their whole size in it, which can give a false lack of growth. Growth can be very sensitive to those sizes: making one residue 7% smaller cut one cycle's a hundredfold, and giving fragments that differ only in H their own sizes, in place of one, moved some onsets by over 200 K, in several functionals alike. Growth counts as the film's where it's near its composition, the precursor doesn't go on depositing with its residues, and no one foreign solid stays favoured, with over one atom a nm² of its foreign elements on the face, through all the doses (in unlimited growth, the precursor's) of the last cycle, or of most of the last ones where they swing. One usually is after some dose, so a real film may be impure. Growth doesn't count as self-limited where a longer dose of the precursor, or of a co-reactant with Al or Zn, was found to raise the deposit steeply, to several layers. All four functionals put every checked deposition from a halide, a carbonyl or RuO4 too far uphill, by about half of its enthalpy's mean size, so a lack of growth, or etching, may be false even where they agree. This model missed our pass mark against published processes (70% of each outcome right, and temperatures within 50 K, better than guessing their median and 75% in order). So did an earlier version, whose cases guided its changes. It ran at its own doses, on flat faces, and is fitted to no case, but wasn't built blind to any. Growth counted, self-limited or not, at any temperature that the paper tried, unless one foreign solid stayed favoured. The figures are rev-vdW-DF2's. Its new cases are too few for a pass. Of 6 processes that grew the metal, it grew it in 3, but all of those are just old cases with one more dose. In 6 that grew an oxide or a nitride, it grew no metal, but nothing else either. For 7 precursors, its temperatures of decomposition were a mean 219 K from the published ones (42% of the absolute temperature; +162 K with its sign), or 120 K (23%; +40 K) if their carbon can become graphite, against 85 K for guessing their median. Many of the published ones are only upper bounds, and one is disputed. On the old cases, which are no test of the changes, it grew the metal in 19 of the 24 that did (RPBE in 4, and rev-vdW-DF2 in 2 if every adsorbate crowds every other), and wrongly in 3 of the 11 that didn't. It was off by 78 K (16%; +58 K) in 18 lowest reported temperatures of growth, against 47 K for guessing, and by 267 K (50%; +255 K) in 8 of decomposition, or 126 K (24%; +37 K) with graphite, against 86 K. Temperatures outside 50 to 650 °C count as those ends, and without graphite 9 of the 15 precursors didn't decompose below 650 °C. Most of the processes that grew the metal burn the ligands of Ru, Rh or Ir, and none confirms the model's growth from a chloride, or of a silicide or an aluminide. The model also missed our pass mark on published processes for Co, Cu, Ni, Pt, W and four nitrides, with no silicide or aluminide among them. They were listed beforehand, but the model was then changed after runs on closely related cycles, and a few weren't calculated. In rev-vdW-DF2 it grew the metal in 13 of 15 that did (7 if every adsorbate crowds every other, and 4 in RPBE), though two of those were only a Cu precursor's own decomposition. The count stayed at 13 until more of nitrogen's steps were added, which made it 14, but that came after these results had been seen, so the gain is no test. It grew the metal in just 2 of 12 more that had been set aside as poorer tests. It grew a conducting nitride in 2 of 10 that did, and only from 450 °C. Of 28 that gave an oxide, another nitride or nothing, it wrongly grew the conductor in 11 (4 with that crowding), and nothing in 14. With O₂ or O₃ as the only co-reactant, all 12 processes of Co, Cu, Ni and W really gave oxides, but it gave the metal in 7. It was off by a mean 122 K (23% of the absolute temperature; +89 K with its sign) in 11 lowest reported temperatures of growth, most of all on the nitrides, against 79 K for guessing their median. In 11 temperatures of decomposition, many only bounds and none on Cu or Ni, it was off by 264 K (51%; +264 K), or 135 K (26%; +84 K) with graphite, against 66 K. Those figures count as 650 °C the 2 that didn't grow below that, and the 7 that didn't decompose (1 with graphite)."], "members": [{"member": "Mo(110)", "note": "With shared crowding, 0 K. The precursor's own deposition leaves 0 K of rev-vdW-DF2's window if its carbon can also become graphite with no barrier. At 400 °C rev-vdW-DF2 favours solid MoC after Mo(PhEt)2, by 0.37 eV an atom; and MoO2 after O2, by 1.51 eV an atom. The model keeps such atoms on top, for another dose to remove, so a real film may be less pure, or that solid. With O2 or O3 alone, all 12 checked published processes of Co, Cu, Ni and W gave oxides, which can't grow in these cycles, so the growth of metallic Mo is probably false. The precursor's carbon has no sink in the model's main runs, so any that stays shuts the face, and limits the growth by assumption. A lack of deposition by the precursor alone, or a window's upper end, is therefore no sign that it's stable. In the other limit, if its carbon can also become graphite with no barrier, which may be too easy, the precursor alone first goes on depositing at 200 °C in rev-vdW-DF2. Only bare C atoms and chains become graphite, so any other fragments can jam the face, and delay that by over 100 K. Near or below the simulated amounts of O*, DFT's layers rebuild the face or react, so their saturation is unsure, and a real face may go on reacting.", "r²SCAN+rVV10": 0.0, "optB88-vdW": 25.0, "RPBE": 0.0}, {"member": "Mo(111)", "note": "With shared crowding, 0 K. The precursor's own deposition leaves 0 K of rev-vdW-DF2's window if its carbon can also become graphite with no barrier. At 375 °C rev-vdW-DF2 favours solid MoC after Mo(PhEt)2, by 0.31 eV an atom; and MoO2 after O2, by 1.53 eV an atom. The model keeps such atoms on top, for another dose to remove, so a real film may be less pure, or that solid. With O2 or O3 alone, all 12 checked published processes of Co, Cu, Ni and W gave oxides, which can't grow in these cycles, so the growth of metallic Mo is probably false. At 275 °C in rev-vdW-DF2; 275 °C in optB88-vdW the deposit rises in step with the precursor's dose, though the precursor alone deposits almost nothing. That run has only the shared steps, and may crowd the precursor's own O, N or Si differently, so either result may be false. As the precursor lands, a ligand already lets go of much of its hold on the metal, so its binding includes that, and its first barriers aren't those of the whole molecule. Whether a search finds such a form is partly chance, and can make similar precursors' binding differ by over 2 eV. The precursor's carbon has no sink in the model's main runs, so any that stays shuts the face, and limits the growth by assumption. A lack of deposition by the precursor alone, or a window's upper end, is therefore no sign that it's stable. In the other limit, if its carbon can also become graphite with no barrier, which may be too easy, the precursor alone first goes on depositing at 50 °C in rev-vdW-DF2. Only bare C atoms and chains become graphite, so any other fragments can jam the face, and delay that by over 100 K. MoO3 leaves as fast as its vapour pressure in the model allows at 625 to 650 °C in rev-vdW-DF2; 350 °C in RPBE. That rate is an upper bound, and the pressure can be several powers of ten off, so any etching, onset or end of growth there is unsure. Growth counts as self-limited at 375 to 525 °C in rev-vdW-DF2; 375 to 575 °C in r²SCAN+rVV10; 400 to 525 °C in optB88-vdW, though it's unlimited at a lower temperature. Only thresholds tell the two apart, so it may still rise in step with the dose. Up to 400 °C the film is etched as MoO3 in only some functionals (350 °C in RPBE), so that may be their error. At 350 °C that gas's vapour pressure is about 1e-16 Pa in rev-vdW-DF2, 1e-20 Pa in r²SCAN+rVV10, 1e-17 Pa in optB88-vdW and 1e-5 Pa in RPBE. Near or below the simulated amounts of O*, DFT's layers rebuild the face or react, so their saturation is unsure, and a real face may go on reacting.", "optB88-vdW": 25.0, "RPBE": 0.0}, {"member": "Mo(321)", "note": "With shared crowding, 0 K. The precursor's own deposition leaves 0 K of rev-vdW-DF2's window if its carbon can also become graphite with no barrier. At 375 °C rev-vdW-DF2 favours solid MoC after Mo(PhEt)2, by 0.30 eV an atom; and MoO2 after O2, by 1.53 eV an atom. The model keeps such atoms on top, for another dose to remove, so a real film may be less pure, or that solid. With O2 or O3 alone, all 12 checked published processes of Co, Cu, Ni and W gave oxides, which can't grow in these cycles, so the growth of metallic Mo is probably false. In the model all sites are alike, and each fragment and top has the best place that was found, so on this face every site can act as the step's edge, and the terraces have no paths of their own. As the precursor lands, a ligand already lets go of much of its hold on the metal, so its binding includes that, and its first barriers aren't those of the whole molecule. Whether a search finds such a form is partly chance, and can make similar precursors' binding differ by over 2 eV. The precursor's carbon has no sink in the model's main runs, so any that stays shuts the face, and limits the growth by assumption. A lack of deposition by the precursor alone, or a window's upper end, is therefore no sign that it's stable. Only bare C atoms and chains become graphite, so any other fragments can jam the face, and delay that by over 100 K. MoO3 leaves as fast as its vapour pressure in the model allows at 300 to 375 °C in RPBE. That rate is an upper bound, and the pressure can be several powers of ten off, so any etching, onset or end of growth there is unsure. Growth counts as self-limited at 500 to 525 °C in RPBE, though it's unlimited at a lower temperature. Only thresholds tell the two apart, so it may still rise in step with the dose. Up to 400 °C the film is etched as MoO3 in only some functionals (375 °C in RPBE), so that may be their error. At 375 °C that gas's vapour pressure is about 1e-15 Pa in rev-vdW-DF2, 1e-18 Pa in r²SCAN+rVV10, 1e-16 Pa in optB88-vdW and 1e-4 Pa in RPBE. Near or below the simulated amounts of C* and O*, DFT's layers rebuild the face or react, so their saturation is unsure, and a real face may go on reacting.", "r²SCAN+rVV10": 0.0, "optB88-vdW": 0.0, "RPBE": 0.0}]}]}